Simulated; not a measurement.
{"formula": "NaCa3OsO6", "space_group": "R-3c", "property": "Bader charges", "method": {"name": "r²SCAN, with Bader's analysis of the density", "program": "our DFT code", "known_error": "In our tests on over 100 crystals, our DFT code's and VASP's mean charges of an element differed by 0.01 e in the median, and by about 0.3 e at most, in perchlorates, where our DFT code's match a calculation with all the electrons."}, "notes": ["A Bader charge is not an oxidation state: in a salt it's usually smaller, and in an alloy it also counts how the atoms share the space.", "Our own script averages the atoms' charges, and gives any maximum of the density on a bond between two like atoms of a non-metal or metalloid to those atoms.", "The values leave out spin–orbit coupling.", "The remaining notes are on the crystal's structure and ground state.", "With spin–orbit coupling a gap in r²SCAN is usually too narrow, so it needn't be nearer the real one than the gap without.", "The magnetic orders were compared without spin–orbit coupling, which is strong on Os, and can change which is lowest.", "r²SCAN can choose the wrong magnetic order, or give one to a crystal that really has none."], "caution": "The crystal's structure or ground state is in some doubt; see the notes after the results.", "structure": {"cell": {"a": 9.254, "c": 11.157}, "sites": [["Na", "6a", 0, 0, 0.25], ["Ca", "18e", 0.3529, 0, 0.25], ["Os", "6b", 0, 0, 0], ["O", "36f", 0.0319, 0.1892, 0.3996]], "relaxed_in": "r²SCAN", "starting_structure": "a guess, made by putting other elements into another crystal's structure, and relaxing or resizing it with learned potentials"}, "values": {"mean_charges_e": {"Na": 0.85, "Ca": 1.59, "Os": 2.21, "O": -1.31}, "mean_basin_volumes_Å3": {"Na": 7.5, "Ca": 11.8, "Os": 10.4, "O": 14.1}}, "ground_state": {"method": "r²SCAN", "program": "our DFT code", "energy_above_hull_meV_per_atom": 0, "magnetic_order": "antiferromagnetic"}, "notes_on_the_results": {"notes": ["The remaining notes are on the crystal's structure and ground state.", "Without a U, the gap in r²SCAN of a compound with moments on an open d shell can be several times too narrow."]}, "run_times": {"this_property": ["Our DFT code, r²SCAN single point with Bader charges (22 atoms, 128 k-points, spin-polarised): 31 s on 16 vCPUs (Intel Xeon)."]}}